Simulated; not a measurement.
{"material": "P2/c ScNbO₄(010) on P4₂/mnm RuIn₃(001)", "family": "junctions of semiconductors and insulators", "design": {"substrate": "RuIn3", "film": "ScNbO4", "fit": 1}, "method": "One abrupt interface between two stoichiometric slabs in vacuum, at 0 K, with the film strained to the substrate. Indices are on the axes of each space group's standard setting. Each crystal was relaxed beforehand in r²SCAN+rVV10 in VASP. The learned potential PET-MAD ranked its faces and endings, and with D3 chose the arrangement, and but for magnetic metals and some other magnets set the film's thinning and inner displacements and each slab's far face, which DFT holds as they are. r²SCAN+rVV10 in our DFT code (PAW, 480 eV, dipole correction) relaxed up to 6 Å on each side of the interface, and the same atoms of each slab alone, for up to three pairs of endings. The values are those of the pair with the highest work of separation less the cost of its two cuts, which is the potential's less what the bare slabs gain in DFT. Band edges are those of the unstrained bulk crystals in HSE06, plus any spin–orbit shift from r²SCAN in VASP, lined up by the atoms' potentials in each slab's middle, and followed to the interface along any field there.", "check_against_measurements": {"summary": "The valence offsets were compared with published measurements on 103 pairs, whatever face was measured, and the conduction offsets on 40, many of them derived from measured gaps. They were 0.91 and 0.93 eV off (root mean square). Half of the valence offsets were within 0.38 eV, but 19 missed by over 1 eV, and the worst by 3.9 eV. Sorted afterwards, those with a face that is said to be made neutral by a partly filled plane, or with a warning of a field, did no better than predicting no change, and those with a gap of over 6 eV were about 1.2 eV off. The work and the dipole are unchecked. About a fifth of the library was added after this comparison: most of its magnets, ordered alloys and semimetals, every crystal of over 24 atoms, and those with Pr, Nd or a noble gas.", "properties": {"valence offset": {"bar": "missed, with a mean error in a change of 0.92 eV, against a bar of 0.35 and 1.76 for predicting no change", "least_change_taken_as_resolved": "0.95 eV"}, "conduction offset": {"bar": "missed, with a mean error in a change of 0.70 eV, against a bar of 0.35 and 1.42 for predicting no change", "least_change_taken_as_resolved": "0.95 eV"}}}, "warnings": ["Nothing tests how far the two crystals would react in time, or whether this interface could be grown. Other faces, endings or oxygen contents can give very different values."], "caution": "Some of these results are doubtful; see the notes after them.", "substrate": {"formula": "RuIn3", "space_group": "P4_2/mnm", "lattice_lengths_A": [7.008, 7.008, 7.279], "face": "(001)", "cells_in_the_ending": 1, "outer_planes_before_relaxing": "In₂, Ru₂In₂ at 1.9 Å (the cut goes through a plane of In₄, and leaves it partly filled, with In₂)", "on_the_relaxed_bare_face": "each element's outermost atom lies at a depth of 0.0 Å for In and 1.5 Å for Ru", "hse06_gap_eV": 0.56, "r2scan_rvv10_gap_without_spin_orbit_coupling_eV": 0.38, "spin_orbit_coupling_included": true, "bare_ionisation_energy_eV": 4.29, "bare_electron_affinity_eV": 3.73}, "film": {"formula": "ScNbO4", "space_group": "P2/c", "lattice_lengths_A": [4.818, 5.673, 5.089], "face": "(010)", "cells_in_the_ending": 1, "outer_planes_before_relaxing": "O₂, Sc at 0.4 Å, Nb at 1.2 Å, O₂ at 1.6 Å", "on_the_relaxed_bare_face": "each element's outermost atom lies at a depth of 0.0 Å for O, 0.6 Å for Sc and 1.0 Å for Nb", "note": "The lattice lengths are the unstrained crystal's, and the bare levels the strained film's.", "hse06_gap_eV": 5.14, "r2scan_rvv10_gap_without_spin_orbit_coupling_eV": 4.0, "spin_orbit_coupling_included": true, "bare_ionisation_energy_eV": 8.04, "bare_electron_affinity_eV": 2.9}, "fit": "2 cells of ScNbO₄(010) on 1 of RuIn₃(001), with [101] along [100], in 49.1 Å² and 152 atoms; the film is strained by +3.0% and −2.8% in the plane and −0.4% along its normal", "values": {"valence_offset_eV": -4.16, "conduction_offset_eV": 0.42, "work_of_separation_J_per_m2": 0.69, "shortest_distance_across_A": 2.28, "interface_dipole_eV": -0.41, "alignment": "straddling (type I), with the lower conduction edge in RuIn₃ and the higher valence edge in RuIn₃"}, "standard_errors": {}, "definitions": {"valence_offset_eV": "The film's valence edge less the substrate's.", "conduction_offset_eV": "The film's conduction edge less the substrate's.", "work_of_separation_J_per_m2": "The energy to part the interface into two relaxed slabs, with the film still strained.", "shortest_distance_across_A": "The shortest distance between an atom of the substrate and one of the film.", "interface_dipole_eV": "How far joining raises the film's levels against the substrate's, from where a common vacuum level puts them."}, "search": ["the learned potential PET-MAD, with D3's dispersion, relaxed 48 placings of 2 pairs of endings, and has a work of separation of 0.77 J/m² for this one", "RuIn₃ ends, before relaxing and in one cell of its face, in In₂, Ru₂In₂ at 1.9 Å (the cut goes through a plane of In₄, and leaves it partly filled, with In₂)", "ScNbO₄ ends, before relaxing and in one cell of its face, in O₂, Sc at 0.4 Å, Nb at 1.2 Å, O₂ at 1.6 Å"], "other_endings": ["in the same DFT with RuIn₃ ending in another arrangement of the same planes, which ranks 0.32 J/m² behind: valence offset −4.14 eV, conduction offset +0.44 eV, dipole −0.53 eV and work of separation 0.54 J/m², with a bare ionisation energy of 4.43 eV for RuIn₃ and O–In nearest across (its joined cell's furthest atom, of Sc, moved 0.54 Å; less sure, for a field in a slab, next to no gap in the joined cell and states deep in a bare slab's gap)"], "bonding": "shortest distance across 2.28 Å (O–In, the film's atom first); contacts within 1.17 times their covalent radii and 0.7 Å of both atoms' shortest: O–In 4.1 per nm² at 2.28–2.35 Å, Sc–Ru 2.0 per nm² at 3.65 Å", "structure": {"cell_A": [[7.008, 0.0, 0.0], [0.0, 7.008, 0.0], [0.0, 0.0, 61.44]], "symbols": "In In Ru Ru In In In In In In Ru Ru In In In In In In Ru Ru In In In In In In Ru Ru In In In In In In Ru Ru In In In In In In Ru Ru In In In In In In Ru Ru In In In In O O Sc Nb O O O O Nb Sc O O O O Sc Nb O O O O Nb Sc O O O O Sc Nb O O O O Nb Sc O O O O Sc Nb O O O O Nb Sc O O O O Sc Nb O O O O Nb Sc O O O O Sc Nb O O O O Nb Sc O O O O Sc Nb O O O O Nb Sc O O O O Sc Nb O O O O Nb Sc O O", "substrate_atoms": 56, "positions_from_the_learned_potential_A": [[4.77, 3.87, 6.96], [6.02, 1.07, 6.79], [5.84, 5.87, 8.34], [1.04, 1.08, 8.51], [0.53, 3.64, 8.11], [3.39, 6.98, 8.1], [1.09, 5.91, 10.04], [5.87, 1.13, 10.04], [4.59, 4.58, 10.24], [2.46, 2.39, 10.23], [4.6, 2.41, 11.98], [2.41, 4.6, 11.97], [0.01, 3.51, 11.92], [3.51, 7.0, 11.93], [2.42, 2.42, 13.66], [4.59, 4.59, 13.66], [5.92, 1.09, 13.86], [1.09, 5.92, 13.86], [5.92, 5.92, 15.58], [1.09, 1.09, 15.58], [0.0, 3.5, 15.58], [3.5, 0.0, 15.58], [1.09, 5.92, 17.3], [5.92, 1.09, 17.3], [4.59, 4.59, 17.49], [2.42, 2.42, 17.49], [4.6, 2.41, 19.22], [2.41, 4.6, 19.22], [0.0, 3.5, 19.22], [3.5, 0.0, 19.22], [2.42, 2.42, 20.94], [4.59, 4.59, 20.94], [5.92, 1.09, 21.13], [1.09, 5.92, 21.13], [5.92, 5.92, 22.86], [1.09, 1.09, 22.86], [0.0, 3.5, 22.86], [3.5, 0.0, 22.86], [1.09, 5.92, 24.58], [5.92, 1.09, 24.58], [4.59, 4.59, 24.77], [2.42, 2.42, 24.77], [4.6, 2.41, 26.45], [2.41, 4.6, 26.46], [0.01, 3.52, 26.5], [3.5, 7.0, 26.52], [2.41, 2.39, 28.2], [4.61, 4.55, 28.22], [5.92, 1.12, 28.33], [1.11, 5.91, 28.4], [5.93, 6.0, 29.92], [1.1, 1.15, 30.11], [0.09, 3.66, 30.36], [3.35, 6.5, 30.35], [5.79, 1.19, 31.48], [3.01, 2.27, 31.5], [1.38, 5.58, 54.65], [4.44, 5.29, 54.65], [2.91, 1.93, 54.01], [2.91, 5.44, 53.6], [3.18, 0.28, 53.01], [6.14, 0.08, 53.0], [4.36, 5.35, 51.88], [1.46, 5.53, 51.88], [4.66, 0.18, 51.33], [4.66, 3.68, 50.7], [6.14, 6.83, 50.24], [3.17, 0.53, 50.24], [1.43, 5.81, 49.01], [4.38, 5.06, 49.01], [2.9, 1.93, 48.58], [2.9, 5.44, 47.9], [3.25, 0.29, 47.39], [6.07, 0.07, 47.39], [4.32, 5.33, 46.24], [1.5, 5.55, 46.24], [4.66, 0.18, 45.73], [4.66, 3.68, 45.05], [6.14, 6.81, 44.62], [3.18, 0.55, 44.62], [1.43, 5.81, 43.36], [4.38, 5.06, 43.36], [2.9, 1.93, 42.93], [2.9, 5.44, 42.25], [3.25, 0.29, 41.74], [6.07, 0.07, 41.74], [4.32, 5.33, 40.59], [1.5, 5.55, 40.59], [4.66, 0.18, 40.08], [4.66, 3.68, 39.4], [6.14, 6.81, 38.97], [3.18, 0.55, 38.97], [1.41, 5.79, 37.71], [4.38, 5.07, 37.71], [2.92, 1.94, 37.33], [2.89, 5.42, 36.64], [3.24, 0.28, 36.13], [6.07, 0.09, 36.12], [4.35, 5.31, 34.95], [1.47, 5.57, 34.9], [4.58, 0.18, 34.5], [4.79, 3.7, 33.88], [6.09, 6.95, 33.39], [3.12, 0.38, 33.36], [4.88, 2.08, 54.65], [0.93, 1.79, 54.65], [6.41, 5.44, 54.01], [6.41, 1.93, 53.6], [6.69, 3.78, 53.01], [2.63, 3.59, 53.0], [0.85, 1.84, 51.88], [4.96, 2.02, 51.88], [1.15, 3.68, 51.33], [1.15, 0.18, 50.7], [2.64, 3.33, 50.24], [6.68, 4.04, 50.24], [4.93, 2.31, 49.01], [0.88, 1.56, 49.01], [6.41, 5.43, 48.58], [6.41, 1.93, 47.9], [6.75, 3.79, 47.39], [2.57, 3.57, 47.39], [0.82, 1.82, 46.24], [5.0, 2.04, 46.24], [1.15, 3.68, 45.73], [1.15, 0.18, 45.05], [2.63, 3.31, 44.62], [6.69, 4.06, 44.62], [4.93, 2.31, 43.36], [0.88, 1.56, 43.36], [6.41, 5.43, 42.93], [6.41, 1.93, 42.25], [6.75, 3.79, 41.74], [2.57, 3.57, 41.74], [0.82, 1.82, 40.59], [5.0, 2.04, 40.59], [1.15, 3.68, 40.08], [1.15, 0.18, 39.4], [2.63, 3.31, 38.97], [6.69, 4.06, 38.97], [4.95, 2.3, 37.71], [0.89, 1.58, 37.69], [6.4, 5.43, 37.31], [6.42, 1.93, 36.62], [6.73, 3.79, 36.04], [2.54, 3.58, 36.1], [0.85, 1.81, 34.86], [4.94, 2.06, 34.95], [1.18, 3.7, 34.41], [1.1, 0.18, 33.77], [2.75, 3.53, 33.32], [6.74, 3.92, 33.27]], "relaxed_positions_A": [[4.77, 3.87, 6.96], [6.02, 1.07, 6.79], [5.84, 5.87, 8.34], [1.04, 1.08, 8.51], [0.53, 3.64, 8.11], [3.39, 6.98, 8.1], [1.09, 5.91, 10.04], [5.87, 1.13, 10.04], [4.59, 4.58, 10.24], [2.46, 2.39, 10.23], [4.6, 2.41, 11.98], [2.41, 4.6, 11.97], [0.01, 3.51, 11.92], [3.51, 7.0, 11.93], [2.42, 2.42, 13.66], [4.59, 4.59, 13.66], [5.92, 1.09, 13.86], [1.09, 5.92, 13.86], [5.92, 5.92, 15.58], [1.09, 1.09, 15.58], [0.0, 3.5, 15.58], [3.5, 0.0, 15.58], [1.09, 5.92, 17.3], [5.92, 1.09, 17.3], [4.59, 4.59, 17.49], [2.42, 2.42, 17.49], [4.6, 2.41, 19.22], [2.41, 4.6, 19.22], [0.0, 3.5, 19.22], [3.5, 0.0, 19.22], [2.42, 2.42, 20.94], [4.59, 4.59, 20.94], [5.92, 1.09, 21.13], [1.09, 5.92, 21.13], [5.92, 5.92, 22.86], [1.09, 1.09, 22.86], [0.0, 3.5, 22.86], [3.5, 0.0, 22.86], [1.09, 5.92, 24.58], [5.92, 1.09, 24.58], [4.59, 4.59, 24.77], [2.42, 2.42, 24.77], [4.6, 2.4, 26.49], [2.42, 4.58, 26.5], [0.0, 3.53, 26.49], [3.5, 6.99, 26.49], [2.42, 2.36, 28.2], [4.62, 4.54, 28.25], [5.93, 1.08, 28.32], [1.17, 5.89, 28.45], [5.99, 6.0, 30.0], [1.07, 1.08, 30.16], [0.11, 3.62, 30.26], [3.39, 6.48, 30.35], [5.76, 1.25, 31.44], [3.01, 2.23, 31.51], [1.35, 5.62, 54.65], [4.41, 5.34, 54.65], [2.88, 1.98, 54.01], [2.88, 5.48, 53.6], [3.16, 0.32, 53.01], [6.11, 0.13, 53.0], [4.33, 5.39, 51.88], [1.43, 5.57, 51.88], [4.63, 0.22, 51.34], [4.63, 3.73, 50.71], [6.11, 6.88, 50.24], [3.15, 0.58, 50.24], [1.4, 5.85, 49.01], [4.36, 5.1, 49.01], [2.88, 1.97, 48.58], [2.88, 5.48, 47.9], [3.22, 0.33, 47.39], [6.04, 0.11, 47.39], [4.29, 5.37, 46.24], [1.47, 5.59, 46.24], [4.63, 0.22, 45.73], [4.63, 3.73, 45.05], [6.11, 6.86, 44.62], [3.15, 0.6, 44.62], [1.4, 5.85, 43.36], [4.36, 5.1, 43.36], [2.88, 1.97, 42.93], [2.88, 5.48, 42.25], [3.22, 0.33, 41.74], [6.04, 0.11, 41.74], [4.29, 5.37, 40.59], [1.47, 5.59, 40.59], [4.63, 0.22, 40.08], [4.63, 3.73, 39.4], [6.11, 6.86, 38.97], [3.15, 0.6, 38.97], [1.38, 5.84, 37.72], [4.34, 5.11, 37.72], [2.89, 1.98, 37.3], [2.86, 5.45, 36.61], [3.21, 0.32, 36.16], [6.01, 0.14, 36.13], [4.28, 5.35, 34.96], [1.43, 5.62, 34.9], [4.53, 0.25, 34.49], [4.73, 3.76, 33.82], [6.01, 6.97, 33.39], [3.05, 0.43, 33.38], [4.86, 2.12, 54.65], [0.91, 1.83, 54.65], [6.38, 5.48, 54.01], [6.39, 1.98, 53.6], [6.66, 3.83, 53.01], [2.61, 3.63, 53.0], [0.83, 1.89, 51.88], [4.93, 2.07, 51.88], [1.13, 3.73, 51.34], [1.12, 0.22, 50.71], [2.61, 3.37, 50.24], [6.65, 4.08, 50.24], [4.91, 2.35, 49.01], [0.85, 1.6, 49.01], [6.38, 5.48, 48.58], [6.38, 1.98, 47.9], [6.72, 3.84, 47.39], [2.54, 3.62, 47.39], [0.79, 1.87, 46.24], [4.97, 2.08, 46.24], [1.13, 3.73, 45.73], [1.13, 0.22, 45.05], [2.6, 3.35, 44.62], [6.66, 4.1, 44.62], [4.91, 2.35, 43.36], [0.85, 1.6, 43.36], [6.38, 5.48, 42.93], [6.38, 1.98, 42.25], [6.72, 3.84, 41.74], [2.54, 3.62, 41.74], [0.79, 1.87, 40.59], [4.97, 2.08, 40.59], [1.13, 3.73, 40.08], [1.13, 0.22, 39.4], [2.6, 3.35, 38.97], [6.66, 4.1, 38.97], [4.92, 2.35, 37.72], [0.86, 1.62, 37.71], [6.37, 5.48, 37.27], [6.39, 1.98, 36.6], [6.71, 3.84, 36.07], [2.5, 3.61, 36.12], [0.78, 1.84, 34.86], [4.91, 2.13, 34.95], [1.13, 3.74, 34.4], [1.03, 0.21, 33.71], [2.68, 3.58, 33.32], [6.7, 3.97, 33.28]], "largest_force_eV_per_A": 0.05}, "notes_on_the_results": {"warnings": ["Alone, the slab of RuIn₃ has states deep in its gap, as a face that isn't fully reconstructed does. Its bare levels, the dipole and the work may therefore be far from a real surface's, and so may the line-up where the crystals hardly bond."]}, "run_times": ["structure search with the learned potential PET-MAD and D3 (152 atoms): 305 s on 16 vCPUs (AMD EPYC).", "r²SCAN+rVV10 potentials and edges of a bulk crystal in our DFT code, 2 runs (12 to 16 atoms): 5 to 7 s each on 16 vCPUs (AMD EPYC).", "HSE06 band edges of a bulk crystal in our DFT code (16 atoms): 5 s on 60 vCPUs (AMD EPYC).", "HSE06 band edges of a bulk crystal in our DFT code (12 atoms): 7 s on 16 vCPUs (AMD EPYC).", "r²SCAN+rVV10 relaxation of a slab in our DFT code, 5 runs (56 to 152 atoms): 81 to 417 s each on 16 vCPUs (Intel Xeon).", "r²SCAN+rVV10 single point of a slab in our DFT code, 5 runs (56 to 152 atoms): 56 to 590 s each on 16 vCPUs (AMD EPYC, Intel Xeon)."]}